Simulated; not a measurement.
{"film": "amorphous In–Ga–Zn oxide (In:Ga:Zn = 1:3:6)", "defect": "one H in an oxygen vacancy", "series": "Single H atoms in oxygen vacancies in amorphous In–Ga–Zn oxide (In:Ga:Zn = 1:3:6), from site to site", "method": "Plane-wave PAW DFT in our DFT code, at the one k-point (¼, ¼, ¼) and at the film's own fixed lattice. r²SCAN found the structures, with the middle of a smooth cutoff at 330 eV in the searches and then at 540 eV. HSE06, DD-PBE0 and HISS are single points at those structures, at 510 eV. DD-PBE0 has 1/ε∞ = 0.288 of exact exchange, by the film's calculated ε∞, and HISS is a double range-separated hybrid. An even number of electrons was relaxed without spin, and then tested for a lower magnetic state in r²SCAN, but in the hybrids only at saddles with a narrow gap. \"HSE06, relaxed\" is no single point, but has each structure converged again in HSE06. At each charge DFT relaxed starting structures about the site, and for a full shell that stayed there a learned potential proposed more. The lowest form at the site was taken, which needn't be the lowest in the cell. Where hops were searched, it then settled, step by step, into any lower minimum that it reaches with its electrons kept, either over less than 0.2 eV or, if that minimum is no hop away, by a way no higher than its lowest hop. Values are for the settled form unless they say otherwise. Only forms with the H on metal were searched, and a hydroxyl beside trapped electrons may lie lower. Further electrons count as the defect's if a metal within 4.2 Å of the H has a good share of them, so their trap may be a new bond beside it. Some starts at −1 moved metals or an O by 1 to 3 Å to make room for one, and how fast such a form arises is unknown. The learned potential followed up only the first round of those starts, and only where that gave a new or lower form. A hop moves an O or H by over 1.5 Å to another site, or changes what an H is bonded to. It keeps any trapped electrons at every minimum and saddle on its way, and in r²SCAN has a barrier back of at least 0.15 eV. Its barrier is r²SCAN's highest saddle over the start, with no zero-point energy or correction for images. Where it has several, those within 0.1 eV of that one were tested too, and some lower ones, as where its prefactor is large. Its rate adds the waiting time over any of them that lengthens the wait by a quarter or more in some method. An untested one may still be the slowest. A rate is along that one way, and counts no time in any minimum but the start. A hop's end may fall further. A single hop may be undone, so these aren't the activation energies of diffusion. Climbing-image nudged elastic bands (NEBs) ran towards the likeliest neighbouring minima. A saddle was sought at each hump, and any that converged was relaxed down both sides, until saddles, or NEBs with no hump, joined the two ends, or a few rounds had run. The lowest hops found are given, with each sort of end in turn. Rates are from harmonic transition-state theory with quantum modes and no thermal expansion, times Skodje and Truhlar's tunnelling factor for a parabolic barrier. A prefactor is one saddle's rate divided by exp(−barrier/kT), so it includes the zero-point energy, which the barrier leaves out. Every method's rate has r²SCAN's prefactor, in which any other mode within 15 cm⁻¹ of zero counts as 15. The modes are the whole cell's, at the lower cutoff. Structures and charges are r²SCAN's. In, Ga and Zn count as bonded to O within 2.65, 2.35 and 2.5 Å, and to H within 2.45, 2.2 and 2.25. A bond to O is broken or made if it passes that by 0.15 Å on both sides. Coordinates are in Å from the O, the vacant site, the H or the middle of two H.", "film's_making": "The film is modelled by 8 cubic, periodic and stoichiometric cells of 154 atoms, with no surface and no hydrogen of their own. A learned potential cooled each from a melt, at 10 K/ps from 1,900 to 700 K, at no pressure. r²SCAN relaxed the cells to zero pressure, though a cube keeps a shear stress of about 1 GPa, and aged them: it put a vacancy (neutral, and +2) or a proton at each O, or a hydride beside each metal atom, relaxed, undid that and relaxed again, and kept any form that was over 0.04 eV lower with no O–O or metal–metal bond. A wider search can still find lower ones. A sputtered or ALD film isn't made so, and its structure may differ.", "known_errors": "At 34 sites r²SCAN's search was repeated with twice the effort and another seed. Of their 50 lowest barriers, 37 stayed within 0.05 eV. The rest moved by a median of 24%, and three several-fold, mostly as the defect began in another form. At the full cutoff and with opposite finite differences, 12 hops' r²SCAN prefactors moved by 0.08 of a decade (root mean square; 20%), but the harmonic approximation itself wasn't tested. Converged again in cells eight times as large, in r²SCAN at the lower cutoff, 61 barriers moved by 0.10 eV (root mean square; 12% of their mean), and most where the defect rearranges the film widely. Nine more had saddles whose filled level lay over r²SCAN's conduction edge or within 0.3 eV of it, and at least four of those ionised. Even with their electrons kept at the defect, the nine fell by 25% on average (17% in HSE06 at those structures), and two by over 75%. At the same structures, 31 r²SCAN barriers differed in VASP by 0.05 eV (root mean square; 6%). Against the RPA at the same structures, 36 barriers of defects with H were on average 12% lower in r²SCAN, and 7 to 8% in HSE06 and DD-PBE0, while HISS's scattered by 12%. For 24 of bare vacancies, the root mean square difference was 5% in HSE06 and DD-PBE0, 10% in r²SCAN and 14% in HISS.", "lab_check": "We found no measured barrier or rate that is known to be this defect's, so these values are unchecked. Models of films' anneals and transistors' drift that were built on like calculations have missed their tests against measurements.", "cell": {"atoms": "In7 Ga21 Zn42 O84", "side_Å": 12.59, "film's_density_g/cm³": 5.44}, "site": "cell 7, site 73 (Zn4), an O that was chosen at random, apart from its cell's others", "charges": [{"charge": "+1", "start": {"vacant_O_site_in_the_perfect_film": {"its_metals_(and_how_many_O_each_has)": "Zn at 1.97 Å (4 O), Zn at 1.97 Å (4 O), Zn at 1.98 Å (4 O), Zn at 2.07 Å (4 O)", "Bader_charge_e": -1.26, "electron's_potential_energy_over_the_mean_at_O_eV": -0.16}, "hydrogen_is": "H on metal", "hydrogen": [{"nearest_O_Å": 2.776, "its_metals": "Zn at 1.66 Å (3 O), Zn at 1.68 Å (3 O)", "Bader_charge_e": -0.41}]}, "search": "36 relaxations at neighbouring places, 30 NEBs and 33 saddles", "hops": [{"hop": "from H on metal to a hydroxyl", "saddles_on_the_way": 1, "H_moves_Å": [2.81], "film's_change": {"furthest_move": "Zn by 1.07 Å", "move_over_0.5_Å": "2 Zn and 1 O", "bonds_broken": "2 Zn–O", "bonds_made": "1 Zn–O"}, "saddle": {"its_unstable_mode_moves_most": "H", "hydrogen": [{"nearest_O_Å": 1.439, "next_O_Å": 2.34, "between_those_O_Å": 2.72, "nearest_O's_metals": "Ga at 1.93 Å (5 O), Zn at 1.93 Å (4 O), Zn at 2.01 Å (4 O)", "its_metals": "Zn at 1.83 Å (3 O), Zn at 2.05 Å (3 O)", "Bader_charge_e": 0.09}], "atoms_within_3.5_Å_of_the_moving_H_xyz": "H 0.00 0.00 0.00; O -0.36 -0.91 1.05; Zn 0.93 1.57 0.15; Zn 0.92 0.13 -1.83; O 1.13 -1.75 -1.06; Zn -2.29 -0.86 1.09; O -0.13 2.06 1.71; O 2.62 0.23 0.65; Zn 0.30 0.01 2.72; Ga 0.05 -2.76 0.68; Ga 2.57 -1.54 0.09; Ga -1.86 2.36 1.03; O -2.98 0.91 0.96; O -1.71 0.27 -2.80; O -3.02 -1.57 -0.70", "imaginary_wavenumber_cm⁻¹": 1314}, "end": {"hydrogen_is": "a hydroxyl", "hydrogen": [{"nearest_O_Å": 1.0, "next_O_Å": 1.7, "between_those_O_Å": 2.6, "nearest_O's_metals": "Zn at 1.97 Å (4 O), Ga at 1.97 Å (4 O), Zn at 2.11 Å (4 O)", "Bader_charge_e": 0.62}], "trapped_electrons": {"of_the_highest_filled_level": "Zn with 2 O has 15% (and gains 0.53 e), Zn with 3 O has 13% (and gains 0.37 e), Zn with 3 O has 12% (and gains 0.30 e)", "closest_of_those_metals": "Zn–Zn at 2.47 Å, against 2.88 in the perfect film"}}, "end_over_the_start_eV": {"r²SCAN": 0.29, "HSE06": 0.25, "DD-PBE0": 0.32, "HISS": 0.57, "HSE06, relaxed": 0.25}, "barrier_eV": {"r²SCAN": 1.59, "HSE06": 1.74, "DD-PBE0": 1.84, "HISS": 2.16, "HSE06, relaxed": 1.74}, "barrier's_range_across_methods": {"eV": 0.57, "percent_of_their_mean": 31}, "zero-point_change_eV": -0.13, "rates": {"100 °C": {"prefactor_THz": 510.0, "log10_of_the_rate_per_second": {"r²SCAN": -6.8, "HSE06": -8.9, "DD-PBE0": -10.1, "HISS": -14.4, "HSE06, relaxed": -8.8}, "range_in_decades": 7.6, "H's_rate_over_D's": 4.5}, "250 °C": {"prefactor_THz": 110.0, "log10_of_the_rate_per_second": {"r²SCAN": -1.3, "HSE06": -2.8, "DD-PBE0": -3.7, "HISS": -6.7, "HSE06, relaxed": -2.8}, "range_in_decades": 5.4, "H's_rate_over_D's": 2.3}, "400 °C": {"prefactor_THz": 61.0, "log10_of_the_rate_per_second": {"r²SCAN": 1.9, "HSE06": 0.7, "DD-PBE0": 0.0, "HISS": -2.4, "HSE06, relaxed": 0.7}, "range_in_decades": 4.2, "H's_rate_over_D's": 1.9}}}, {"hop": "H moves among the metals", "saddles_on_the_way": 2, "H_moves_Å": [3.95], "film's_change": {"furthest_move": "Zn by 2.51 Å", "move_over_0.5_Å": "1 Zn and 1 O", "bonds_broken": "2 Zn–O", "bonds_made": "3 Zn–O"}, "saddle": {"its_unstable_mode_moves_most": "H", "hydrogen": [{"nearest_O_Å": 2.311, "its_metals": "Zn at 1.52 Å (2 O)", "Bader_charge_e": -0.34}], "atoms_within_3.5_Å_of_the_moving_H_xyz": "H 0.00 0.00 0.00; Zn 1.14 -0.82 0.59; O -2.03 -1.07 -0.28; Ga -2.30 0.82 -0.27; O -1.09 2.24 -0.53; O 2.09 1.46 -0.67; Ga -1.46 -1.80 1.35; O 0.32 -2.05 1.94; In 0.64 2.41 -1.68; O 3.01 -0.91 0.39; Zn 2.93 -0.08 -1.47; O -2.99 1.16 1.39", "imaginary_wavenumber_cm⁻¹": 241}, "end": {"hydrogen_is": "H on metal", "hydrogen": [{"nearest_O_Å": 2.421, "its_metals": "Zn at 1.52 Å (2 O)", "Bader_charge_e": -0.35}]}, "end_over_the_start_eV": {"r²SCAN": 1.22, "HSE06": 1.25, "DD-PBE0": 1.29, "HISS": 1.42, "HSE06, relaxed": 1.25}, "barrier_eV": {"r²SCAN": 1.6, "HSE06": 1.64, "DD-PBE0": 1.67, "HISS": 1.75, "HSE06, relaxed": 1.64}, "barrier's_range_across_methods": {"eV": 0.15, "percent_of_their_mean": 9}, "zero-point_change_eV": -0.04, "rates": {"100 °C": {"prefactor_THz": 18.0, "log10_of_the_rate_per_second": {"r²SCAN": -8.4, "HSE06": -8.9, "DD-PBE0": -9.3, "HISS": -10.4, "HSE06, relaxed": -8.9}, "range_in_decades": 2.0, "H's_rate_over_D's": 1.4}, "250 °C": {"prefactor_THz": 17.0, "log10_of_the_rate_per_second": {"r²SCAN": -2.2, "HSE06": -2.6, "DD-PBE0": -2.9, "HISS": -3.7, "HSE06, relaxed": -2.6}, "range_in_decades": 1.4, "H's_rate_over_D's": 1.3}, "400 °C": {"prefactor_THz": 16.0, "log10_of_the_rate_per_second": {"r²SCAN": 1.2, "HSE06": 0.9, "DD-PBE0": 0.7, "HISS": 0.1, "HSE06, relaxed": 0.9}, "range_in_decades": 1.1, "H's_rate_over_D's": 1.3}}}, {"hop": "from H on metal to a hydroxyl", "saddles_on_the_way": 1, "H_moves_Å": [2.67], "film's_change": {"furthest_move": "Zn by 1.52 Å", "move_over_0.5_Å": "1 Zn", "bonds_broken": "2 Zn–O", "bonds_made": "1 Zn–O"}, "saddle": {"its_unstable_mode_moves_most": "H", "hydrogen": [{"nearest_O_Å": 1.436, "next_O_Å": 2.51, "between_those_O_Å": 3.06, "nearest_O's_metals": "Zn at 1.87 Å (4 O), Zn at 1.93 Å (4 O), Zn at 2.28 Å (4 O)", "its_metals": "Zn at 1.67 Å (4 O), Zn at 1.82 Å (3 O)", "Bader_charge_e": -0.03}], "atoms_within_3.5_Å_of_the_moving_H_xyz": "H 0.00 0.00 0.00; O 1.18 -0.53 -0.62; Zn -0.87 -1.41 -0.18; Zn -0.49 0.19 1.74; Zn 2.08 -0.12 1.04; O 1.11 1.53 1.65; Zn 1.00 2.62 0.02; Zn 1.93 0.39 -2.08; O 1.10 -1.29 2.36; O 1.18 2.27 -1.96; O -0.46 -3.13 0.64; O -0.59 -2.56 -1.89; O -2.97 -1.34 -0.99", "imaginary_wavenumber_cm⁻¹": 1218}, "end": {"hydrogen_is": "a hydroxyl", "hydrogen": [{"nearest_O_Å": 0.972, "next_O_Å": 2.1, "between_those_O_Å": 2.99, "nearest_O's_metals": "Zn at 1.92 Å (4 O), Zn at 1.97 Å (4 O)", "Bader_charge_e": 0.6}], "trapped_electrons": {"of_the_highest_filled_level": "Zn with 2 O has 26% (and gains 0.63 e), Zn with 3 O has 22% (and gains 0.49 e)", "closest_of_those_metals": "Zn–Zn at 2.32 Å, against 2.88 in the perfect film"}}, "end_over_the_start_eV": {"r²SCAN": 0.37, "HSE06": 0.38, "DD-PBE0": 0.44, "HISS": 0.64, "HSE06, relaxed": 0.38}, "barrier_eV": {"r²SCAN": 1.62, "HSE06": 1.73, "DD-PBE0": 1.81, "HISS": 2.09, "HSE06, relaxed": 1.72}, "barrier's_range_across_methods": {"eV": 0.47, "percent_of_their_mean": 26}, "zero-point_change_eV": -0.1, "rates": {"100 °C": {"prefactor_THz": 1200.0, "log10_of_the_rate_per_second": {"r²SCAN": -6.8, "HSE06": -8.2, "DD-PBE0": -9.4, "HISS": -13.1, "HSE06, relaxed": -8.2}, "range_in_decades": 6.4, "H's_rate_over_D's": 3.3}, "250 °C": {"prefactor_THz": 390.0, "log10_of_the_rate_per_second": {"r²SCAN": -1.0, "HSE06": -2.0, "DD-PBE0": -2.9, "HISS": -5.5, "HSE06, relaxed": -2.0}, "range_in_decades": 4.5, "H's_rate_over_D's": 2.0}, "400 °C": {"prefactor_THz": 260.0, "log10_of_the_rate_per_second": {"r²SCAN": 2.3, "HSE06": 1.5, "DD-PBE0": 0.8, "HISS": -1.2, "HSE06, relaxed": 1.5}, "range_in_decades": 3.5, "H's_rate_over_D's": 1.7}}}]}], "note_on_the_runs": "A run of rough relaxations has up to four, with the time of all and the steps of the longest.", "run_times": ["rough r²SCAN relaxations of a search, in our DFT code, 9 runs (154 atoms): 325 to 626 s each on 8 vCPUs (AMD EPYC).", "rough r²SCAN bands, with their saddles and descents, in our DFT code, 30 runs (154 atoms): 119 to 1,612 s each on 8 vCPUs (AMD EPYC, Intel Xeon).", "r²SCAN saddle search and single point, in our DFT code, 3 runs (154 atoms): 245 to 367 s each on 8 vCPUs (AMD EPYC).", "single points in HSE06, DD-PBE0, HISS, with the search for lower states, in our DFT code, 6 runs (154 atoms): 35 to 51 s each on one H200.", "HSE06 saddle search and single point, in our DFT code, 3 runs (154 atoms): 23 to 28 s each on one H200.", "r²SCAN relaxation and single point, in our DFT code, 3 runs (154 atoms): 183 to 235 s each on 8 vCPUs (AMD EPYC).", "HSE06 relaxation and single point, in our DFT code, 3 runs (154 atoms): 19 to 26 s each on one H200.", "the whole cell's rough r²SCAN force constants, by finite differences, in our DFT code, 4 runs (154 atoms): 135 to 158 s each on one H200."]}